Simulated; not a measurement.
{"formula": "CmCoH4", "space_group": "Cmcm", "property": "magnetic ground state among collinear orders", "method": {"name": "r²SCAN", "program": "dft", "known_error": "On compounds of Ce, Yb and the actinides in our tests, it told rightly whether a magnet has a net moment or is an antiferromagnet in 29 of 41, and gave moments to 30 of 43 that have no magnetic order."}, "notes": ["The moments are spins alone, and a site's is that within a sphere whose radius is about 0.4 of its atom's shortest bond.", "The values with spin–orbit coupling rest on a further run, with no atom moved and the spins started along c. All the others leave it out.", "Nearly all the compounds of Cm from which the hull is built are copies of like elements' compounds, so a missing competing phase is likelier than usual.", "The fillings of the 5f orbitals in these states weren't compared, so some of the difference between them may not be a coupling of the spins."], "caution": "Some of these results are doubtful; see the notes after them.", "structure": {"cell": {"a": 3.661, "b": 11.773, "c": 4.834}, "sites": [["Cm", "4c", 0, 0.3673, 0.25], ["Co", "4c", 0, 0.0958, 0.25], ["H", "4a", 0, 0, 0], ["H", "4c", 0, 0.5906, 0.25], ["H", "8f", 0, 0.1932, 0.0046]], "relaxed_in": "r²SCAN", "starting_structure": "a guess, made by putting other elements into another crystal's structure, with its cell estimated from like compounds, by learned potentials and a fit to DFT's volumes"}, "values": {"magnetic_order": "antiferromagnetic", "kind_of_order_is_decided_in_this_method": true, "net_moment_μB_per_formula_unit": 0.0, "site_moments_μB": {"Cm": [6.31, -6.31], "Co": [1.29, -1.29]}, "with_spin_orbit": {"sizes_of_spin_moments_μB": {"Cm": 6.13, "Co": 1.29}}, "without_it_on_the_same_k_points": {"sizes_of_spin_moments_μB": {"Cm": 6.31, "Co": 1.29}}, "list_of_orders": [{"order": "the ground state's order (spins opposed in all of the Cm–Cm pairs at 3.69 Å, none at 3.90 Å and half at 4.09 Å)", "energy_meV_per_magnetic_atom": -42}, {"order": "spins opposed in all of the Cm–Cm pairs at 3.69 Å, half at 3.90 Å and half at 4.09 Å", "energy_meV_per_magnetic_atom": -42}, {"order": "spins opposed in all of the Cm–Cm pairs at 3.69 Å, all at 3.90 Å and half at 4.09 Å", "energy_meV_per_magnetic_atom": -23}, {"order": "spins opposed in none of the Cm–Cm pairs at 3.69 Å, all at 3.90 Å and none at 4.09 Å", "energy_meV_per_magnetic_atom": -8.3}, {"order": "parallel spins", "energy_meV_per_magnetic_atom": 0}]}, "ground_state": {"method": "r²SCAN", "program": "dft", "energy_above_hull_meV_per_atom": 0}, "notes_on_the_results": {"notes": ["By their coarse meshes of k-points, the list's energies can be several meV off.", "Spins are opposed in half of the Cm–Co pairs at 3.06 Å and in all at 3.20 Å.", "This is the lowest state found from 20 collinear starts. The list's distances and energies, per Cm or Co atom, are from rougher runs with fewer k-points, on the structure relaxed from parallel spins. With the two compared states relaxed and with the full k-points, this state lies 50 meV per Cm or Co atom below parallel spins. The list leaves out further states, from −7.1 up. In the list, the states at −23, −8.3 and 0 are metals.", "In its magnetic order, a distortion strains the crystal by up to 0.2% and shifts atoms by up to 0.01 Å, which is averaged out in the structure that is given. Before that averaging, Co has 6 H (4 at 1.65, 1 at 1.81 and 1 at 1.85 Å).", "Without a U, the gap in r²SCAN of a compound with moments on an open d shell can be several times too narrow."]}}